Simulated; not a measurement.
{"formula": "Nb3AtBr7", "space_group": "P3m1", "property": "band gap", "method": {"name": "HSE06, without phonons or spin–orbit coupling", "program": "dft", "known_error": "We have no test on such magnets, and in our tests on 44 magnetic insulators of 3d metals HSE06 missed the measured gap by 0.7 eV on average."}, "notes": ["Whether the gap is direct is judged in the zone of the magnetic cell, which is twice as large as the crystal's primitive cell and folds its bands.", "Spin–orbit coupling, which is left out, may change this gap.", "An atomic sphere holds only a third to three quarters of a 4d or 5d ion's spin.", "The remaining notes are on the crystal's structure and ground state.", "Nearly all the compounds of At from which the hull is built are copies of like elements' compounds, so a missing competing phase is likelier than usual.", "Spin–orbit coupling, left out unless a result names it, is strong in At. In our r²SCAN tests it raised four astatides' formation energies by 0.2 eV per At atom, lowered KAtF₄'s by as much, and narrowed the astatides' gaps by up to 0.9 eV.", "r²SCAN+rVV10 can choose the wrong magnetic order, or give one to a crystal that really has none."], "values": {"band_gap_eV": 1.14, "gap_type": "indirect", "least_direct_gap_eV": 1.22, "band_gap_with_spin_orbit_eV": null, "sizes_of_the_largest_moments_within_atomic_spheres_μB": {"Nb": 0.19}}, "structure": {"cell": {"a": 7.153, "c": 7.057}, "sites": [["Nb", "3d", 0.1348, 0.8652, 0], ["At", "1a", 0, 0, 0.323], ["Br", "1b", "1/3", "2/3", 0.7963], ["Br", "3d", 0.502, 0.498, 0.1997], ["Br", "3d", 0.8325, 0.1675, 0.7532]], "relaxed_in": "r²SCAN+rVV10", "starting_structure": "a guess, made by putting other elements into another crystal's structure, with its cell estimated from like compounds, by learned potentials and a fit to DFT's volumes"}, "ground_state": {"method": "r²SCAN+rVV10", "program": "dft", "energy_above_hull_meV_per_atom": 14, "band_gap_eV": 0.57, "band_gap_with_spin_orbit_eV": 0.55, "magnetic_order": "antiferromagnetic"}, "notes_on_the_results": {"notes": ["HSE06 with spin–orbit coupling isn't set up here for magnets. The change that the coupling makes in r²SCAN+rVV10 would leave a gap of 1.13 eV, but what it does to this partly filled shell there needn't hold in HSE06.", "The remaining notes are on the crystal's structure and ground state.", "Two compounds that might be among its lowest competing phases, Nb₆At₁₁ (structure by analogy, space group Pccn, with 68 atoms in its primitive cell) and Nb₁₂At₂₁Br (structure by analogy, space group Pcc2, with 68 atoms in its primitive cell), went uncalculated, so the energy above the hull may be too low."]}, "run_times": {"this_property": ["HSE06 single point with band energies (22 atoms, 18 k-points, bands at 3 k-points, spin-polarised): 6.0 min on 16 vCPUs (Intel Xeon)."]}}